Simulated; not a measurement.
{"material": "P6₃/mcm Ti₅Si₃(10-10) on P-1 HfZrO₄(001) [baddeleyite (001)]", "family": "metals on semiconductors and insulators", "design": {"substrate": "HfZrO4", "film": "Ti5Si3", "fit": 1}, "method": "One abrupt interface between two stoichiometric slabs in vacuum, at 0 K, with the film strained to the substrate. Indices are on the axes of each space group's standard setting. Each crystal was relaxed beforehand in r²SCAN+rVV10 in VASP. The learned potential PET-MAD ranked its faces and endings, and with D3 chose the arrangement, and but for magnetic metals and some other magnets set the film's thinning and inner displacements and each slab's far face, which DFT holds as they are. r²SCAN+rVV10 in our DFT code (PAW, 480 eV, dipole correction) relaxed up to 6 Å on each side of the interface, and the same atoms of each slab alone, for up to three pairs of endings. The values are those of the pair with the highest work of separation less the cost of its two cuts, which is the potential's less what the bare slabs gain in DFT. Band edges are those of the unstrained bulk crystals in HSE06, plus any spin–orbit shift from r²SCAN in VASP, lined up by the atoms' potentials in each slab's middle, and followed to the interface along any field there.", "check_against_measurements": {"summary": "The barriers were compared with published measurements on 249 pairs, whatever face was measured and with a pair's two barriers related by its measured gap, and were 0.45 eV off for electrons and 0.53 for holes (root mean square), with the largest misses on wide gaps. Their differences between two substrates under one metal beat predicting none, though for electrons only narrowly without the gaps of over 5 eV, but those between two metals on one substrate didn't: they were 0.44 eV off against 0.38, though 70% of those measured at 0.2 eV or more had the right sign. The works were compared with those of 62 pairs, mostly from liquid drops on ceramics or glass and then raised by 28% (the median by which the solid metals' calculated surface energies exceed their liquids' measured surface tensions), and were 0.76 J/m² too high on average, most of all on nitrides, SiC and diamond, and their differences were worse than predicting none (1.04 against 0.54 J/m²). The dipole is unchecked. Where two metals' barriers were calculated to differ by 0.65 eV or more, the measured difference was typically a third of that, so a ranking of metals is the calculation's, and may not hold in real contacts. The 25 electron barriers that were calculated at 0.6 eV or less, with 1.5 eV or more for holes, were 0.5 eV too low on average. About a fifth of the library was added after this comparison: most of its magnets, ordered alloys and semimetals, every crystal of over 24 atoms, and those with Pr, Nd or a noble gas. Eleven electron barriers with those metals, seven of them Cr's, were then 0.77 eV off, or 0.43 without Cr on BN, which was 2.2 eV too low. Three more were stopped unfinished.", "properties": {"electron barrier": {"bar": "missed, with an error in a change of substrate of 0.63 eV, against a bar of 0.40 and 1.31 for predicting no change", "least_change_taken_as_resolved": "0.65 eV"}, "hole barrier": {"bar": "missed, with an error in a change of substrate of 0.80 eV, against a bar of 0.40 and 1.71 for predicting no change", "least_change_taken_as_resolved": "0.8 eV"}}, "failed": {"a barrier's change between two metals on one substrate": "an error of 0.44 eV, against a bar of 0.40 and 0.38 for predicting no change", "work of separation": "an error in a change of 1.04 J/m², against a bar of 0.45 and 0.54 for predicting no change"}}, "known_limit": "Against measurements of liquid metals on crystals with a gap, this method's works of separation did worse than predicting no change. They are those of ideal, clean faces, and can be many times the measured ones, above all on diamond, SiC and nitrides.", "warnings": ["HfZrO₄ is a small ordered cell, which stands for a crystal whose mixed atoms are usually disordered. Its gap and band edges may differ from a random one's by a few tenths of an eV.", "Nothing tests how far the two crystals would react in time, or whether this interface could be grown. Other faces, endings or oxygen contents can give very different values."], "caution": "Some of these results are doubtful; see the notes after them.", "substrate": {"formula": "HfZrO4", "space_group": "P-1", "lattice_lengths_A": [5.118, 5.194, 5.295], "face": "(001)", "cells_in_the_ending": 1, "outer_planes_before_relaxing": "O, ZrO at 0.8 Å, HfO at 1.6 Å, O₂ at 2.5 Å (the cut goes through a plane of O₂, and leaves it partly filled, with O)", "on_the_relaxed_bare_face": "each element's outermost atom lies at a depth of 0.0 Å for O, 0.9 Å for Zr and 1.2 Å for Hf", "hse06_gap_eV": 5.37, "r2scan_rvv10_gap_without_spin_orbit_coupling_eV": 4.29, "spin_orbit_coupling_included": true, "bare_ionisation_energy_eV": 8.3, "bare_electron_affinity_eV": 2.93}, "film": {"formula": "Ti5Si3", "space_group": "P6_3/mcm", "lattice_lengths_A": [7.44, 7.44, 5.104], "face": "(10-10)", "cells_in_the_ending": 1, "outer_planes_before_relaxing": "Ti₂, Ti₂ at 0.5 Å, Si₂ at 0.9 Å, Si₂ at 2.3 Å", "on_the_relaxed_bare_face": "each element's outermost atom lies at a depth of 0.0 Å for Ti and 0.3 Å for Si", "note": "The lattice lengths are the unstrained crystal's, and the bare levels the strained film's.", "bare_work_function_eV": 3.75}, "fit": "2 cells of Ti₅Si₃(10-10) on 3 of HfZrO₄(001), with [0001] along [010], in 79.7 Å² and 208 atoms; the film is strained by +3.2% and +1.8% in the plane and −1.5% along its normal", "values": {"electron_barrier_eV": 0.8, "hole_barrier_eV": 4.57, "work_of_separation_J_per_m2": 2.49, "shortest_distance_across_A": 1.87, "interface_dipole_eV": 0.03}, "standard_errors": {"work_of_separation_J_per_m2": 0.01, "electron_barrier_eV": 0.07, "hole_barrier_eV": 0.07, "interface_dipole_eV": 0.1, "shortest_distance_across_A": 0.01}, "definitions": {"electron_barrier_eV": "The substrate's conduction edge less the Fermi level.", "hole_barrier_eV": "The Fermi level less the substrate's valence edge.", "work_of_separation_J_per_m2": "The energy to part the interface into two relaxed slabs, with the film still strained.", "shortest_distance_across_A": "The shortest distance between an atom of the substrate and one of the film.", "interface_dipole_eV": "How far joining raises the film's levels against the substrate's, from where a common vacuum level puts them.", "standard_errors": "Rough allowances for tied endings, a field in a slab, charge in r²SCAN's bands or a semimetal's gap on the k-mesh. They aren't statistical, and leave out the method's own error."}, "search": ["the learned potential PET-MAD, with D3's dispersion, relaxed 48 placings of 6 pairs of endings, and has a work of separation of 2.67 J/m² for this one", "HfZrO₄ ends, before relaxing and in one cell of its face, in O, ZrO at 0.8 Å, HfO at 1.6 Å, O₂ at 2.5 Å (the cut goes through a plane of O₂, and leaves it partly filled, with O)", "Ti₅Si₃ ends, before relaxing and in one cell of its face, in Ti₂, Ti₂ at 0.5 Å, Si₂ at 0.9 Å, Si₂ at 2.3 Å", "HfZrO₄'s indices are on its ordered cell's axes, and its (001) is the (001) face of its parent baddeleyite"], "other_endings": ["in the same DFT with HfZrO₄ ending in O, HfO at 0.8 Å, ZrO at 1.5 Å, O₂ at 2.5 Å (the cut goes through a plane of O₂, and leaves it partly filled, with O), which ranks 0.07 J/m² behind: electron barrier 0.94 eV, hole barrier 4.43 eV, dipole −0.18 eV and work of separation 2.47 J/m², with a bare ionisation energy of 8.36 eV for HfZrO₄ and Ti–O nearest across (its joined cell's furthest atom, of O, moved 0.91 Å)", "in the same DFT with Ti₅Si₃ ending in Ti₂Si₂, Ti₂ at 1.6 Å, Ti₂ at 2.1 Å, Si₂ at 2.5 Å, which ranks 0.46 J/m² behind: electron barrier 1.12 eV, hole barrier 4.25 eV, dipole −0.08 eV and work of separation 2.06 J/m², with a bare work function of 3.97 eV for Ti₅Si₃ and Ti–O nearest across (its joined cell's furthest atom, of O, moved 2.98 Å; less sure, for a rearranged joined cell and the start of a reaction or of mixing)", "another pair of endings ties with the first, in this ranking or in the potential's alone, so its values could have come first"], "bonding": "shortest distance across 1.87 Å (Ti–O, the film's atom first); contacts within 1.17 times their covalent radii and 0.7 Å of both atoms' shortest: Ti–O 15.0 per nm² at 1.87–2.36 Å, Si–Zr 1.3 per nm² at 2.74 Å, Ti–Zr 1.3 per nm² at 2.86 Å, Si–Hf 1.3 per nm² at 3.04 Å", "structure": {"cell_A": [[0.012, 5.194, 0.0], [-15.355, 0.0, 0.0], [0.0, 0.0, 46.08]], "symbols": "O O Zr Hf O O O O Hf Zr O O O O Zr Hf O O O O Hf Zr O O O O Zr Hf O O O O Hf Zr O O O O Zr Hf O O O O Hf Zr O O O O Zr Hf O O O O Hf Zr O O O O Zr Hf O O O O Hf Zr O O O O Zr Hf O O O O Hf Zr O O O O Zr Hf O O O O Hf Zr O O O O Zr Hf O O O O Hf Zr O O O O Zr Hf O O O O Hf Zr O O O O Zr Hf O O O O Hf Zr O O O O Zr Hf O O O O Hf Zr O O Ti Ti Si Si Ti Ti Ti Ti Si Si Si Si Ti Ti Ti Ti Ti Ti Si Si Ti Ti Ti Ti Si Si Si Si Ti Ti Ti Ti Ti Ti Si Si Ti Ti Ti Ti Si Si Si Si Ti Ti Ti Ti Ti Ti Si Si Ti Ti Ti Ti Si Si Si Si Ti Ti Ti Ti", "substrate_atoms": 144, "positions_from_the_learned_potential_A": [[-7.43, 3.72, 6.69], [-5.13, 1.07, 7.03], [-8.67, 5.01, 7.59], [-6.3, 2.48, 7.87], [-9.88, 3.68, 8.35], [-7.87, 1.36, 8.76], [-7.49, 4.0, 9.26], [-5.55, 1.72, 9.8], [-8.97, 2.86, 10.17], [-6.73, 0.26, 10.55], [-10.17, 4.31, 10.92], [-8.32, 1.36, 11.51], [-7.84, 3.86, 11.82], [-6.02, 0.89, 12.51], [-9.4, 5.0, 12.78], [-7.19, 2.41, 13.21], [-5.46, 3.48, 13.49], [-8.75, 1.3, 14.19], [-8.26, 3.94, 14.41], [-6.43, 1.76, 15.11], [-9.82, 2.83, 15.39], [-7.61, 0.24, 15.82], [-5.87, 4.34, 16.09], [-9.19, 1.37, 16.81], [-8.68, 3.86, 17.02], [-6.88, 0.88, 17.73], [-5.14, 4.99, 18.01], [-8.05, 2.4, 18.44], [-6.32, 3.47, 18.71], [-9.62, 1.28, 19.42], [-9.12, 3.93, 19.63], [-7.29, 1.75, 20.34], [-5.57, 2.82, 20.61], [-8.47, 0.23, 21.04], [-6.73, 4.33, 21.32], [-10.01, 1.37, 22.04], [-9.52, 3.86, 22.26], [-7.76, 0.85, 23.09], [-6.04, 4.92, 23.36], [-8.88, 2.47, 23.63], [-7.21, 3.38, 24.3], [-5.41, 1.14, 24.75], [-9.96, 4.0, 24.82], [-8.15, 1.63, 26.6], [-6.45, 2.74, 26.27], [-9.73, 0.23, 26.55], [-7.96, 4.22, 26.89], [-5.4, 0.97, 27.4], [-2.31, 3.72, 6.69], [-0.01, 1.07, 7.03], [-3.55, 5.01, 7.59], [-1.18, 2.48, 7.87], [-4.76, 3.68, 8.35], [-2.76, 1.36, 8.76], [-2.37, 4.0, 9.26], [-0.43, 1.72, 9.8], [-3.85, 2.86, 10.17], [-1.61, 0.26, 10.55], [-5.05, 4.31, 10.92], [-3.2, 1.36, 11.51], [-2.72, 3.86, 11.82], [-0.9, 0.89, 12.51], [-4.28, 5.0, 12.78], [-2.07, 2.41, 13.21], [-0.34, 3.48, 13.49], [-3.63, 1.3, 14.19], [-3.14, 3.94, 14.41], [-1.31, 1.76, 15.11], [-4.7, 2.83, 15.39], [-2.49, 0.24, 15.82], [-0.75, 4.34, 16.09], [-4.07, 1.37, 16.81], [-3.56, 3.86, 17.02], [-1.76, 0.88, 17.73], [-0.02, 4.99, 18.01], [-2.93, 2.4, 18.44], [-1.21, 3.47, 18.71], [-4.5, 1.28, 19.42], [-4.0, 3.93, 19.63], [-2.18, 1.75, 20.34], [-0.45, 2.82, 20.61], [-3.36, 0.23, 21.04], [-1.62, 4.33, 21.32], [-4.98, 1.29, 22.1], [-4.48, 3.79, 22.38], [-2.63, 0.84, 22.96], [-0.96, 4.89, 23.22], [-3.9, 2.26, 23.72], [-2.11, 3.35, 23.96], [-0.06, 1.15, 24.41], [-4.84, 3.7, 25.13], [-2.9, 1.42, 25.51], [-1.2, 2.45, 25.66], [-3.9, 5.07, 26.32], [-2.12, 3.95, 26.66], [-0.24, 1.03, 26.81], [-12.54, 3.72, 6.69], [-10.25, 1.07, 7.03], [-13.79, 5.01, 7.59], [-11.42, 2.48, 7.87], [-15.0, 3.68, 8.35], [-12.99, 1.36, 8.76], [-12.6, 4.0, 9.26], [-10.67, 1.72, 9.8], [-14.09, 2.86, 10.17], [-11.85, 0.26, 10.55], [-15.29, 4.31, 10.92], [-13.44, 1.36, 11.51], [-12.96, 3.86, 11.82], [-11.14, 0.89, 12.51], [-14.52, 5.0, 12.78], [-12.31, 2.41, 13.21], [-10.58, 3.48, 13.49], [-13.87, 1.3, 14.19], [-13.38, 3.94, 14.41], [-11.55, 1.76, 15.11], [-14.94, 2.83, 15.39], [-12.73, 0.24, 15.82], [-10.99, 4.34, 16.09], [-14.31, 1.37, 16.81], [-13.8, 3.86, 17.02], [-12.0, 0.88, 17.73], [-10.26, 4.99, 18.01], [-13.17, 2.4, 18.44], [-11.44, 3.47, 18.71], [-14.73, 1.28, 19.42], [-14.24, 3.93, 19.63], [-12.41, 1.75, 20.34], [-10.68, 2.82, 20.61], [-13.59, 0.23, 21.04], [-11.85, 4.33, 21.32], [-15.13, 1.36, 21.98], [-14.67, 3.89, 22.26], [-12.69, 1.09, 22.87], [-11.07, 5.07, 23.19], [-14.02, 2.41, 23.55], [-12.52, 3.86, 24.08], [-10.34, 1.39, 24.67], [-15.08, 3.77, 24.94], [-13.13, 1.75, 25.42], [-11.51, 2.88, 25.65], [-13.99, 0.03, 25.99], [-12.0, 4.64, 26.65], [-10.8, 2.02, 27.33], [-6.23, 3.27, 39.35], [-2.93, 0.67, 39.35], [-3.65, 3.27, 39.39], [-5.51, 0.67, 39.39], [-1.69, 3.26, 37.82], [-7.47, 0.66, 37.82], [-4.58, 4.56, 37.28], [-4.58, 1.96, 37.28], [-2.25, 0.66, 36.95], [-6.91, 3.26, 36.95], [-3.06, 3.27, 35.56], [-6.1, 0.67, 35.56], [-0.73, 4.56, 35.21], [-0.74, 1.97, 35.21], [-3.65, 0.67, 34.66], [-5.51, 3.26, 34.66], [-2.55, 3.3, 33.13], [-6.6, 0.63, 33.12], [-7.59, 3.2, 33.11], [-1.59, 0.71, 33.1], [-5.51, 3.29, 31.63], [-3.7, 0.74, 31.61], [-8.34, 4.49, 31.0], [-8.48, 1.89, 30.92], [-6.13, 0.75, 30.69], [-3.13, 3.34, 30.73], [-6.81, 3.2, 29.37], [-2.38, 0.83, 29.3], [-4.69, 4.63, 29.02], [-4.61, 2.04, 28.95], [-7.4, 0.49, 28.34], [-1.98, 3.54, 28.5], [-13.91, 3.27, 39.35], [-10.61, 0.67, 39.35], [-11.33, 3.27, 39.39], [-13.19, 0.67, 39.39], [-9.37, 3.26, 37.82], [-15.15, 0.66, 37.82], [-12.25, 4.56, 37.28], [-12.26, 1.96, 37.28], [-9.93, 0.66, 36.95], [-14.59, 3.26, 36.95], [-10.73, 3.27, 35.56], [-13.78, 0.67, 35.56], [-8.41, 4.56, 35.21], [-8.42, 1.97, 35.21], [-11.33, 0.67, 34.66], [-13.19, 3.26, 34.66], [-10.29, 3.25, 33.06], [-14.23, 0.68, 33.1], [-15.21, 3.29, 33.09], [-9.29, 0.65, 33.09], [-13.2, 3.29, 31.44], [-11.28, 0.66, 31.48], [-0.75, 4.64, 30.97], [-0.75, 2.05, 30.97], [-13.7, 0.69, 30.66], [-10.71, 3.32, 30.53], [-14.62, 3.36, 29.07], [-9.87, 0.29, 29.29], [-12.31, 4.59, 28.68], [-12.16, 1.94, 28.88], [-15.16, 0.79, 28.6], [-9.13, 3.01, 28.22]], "relaxed_positions_A": [[-7.43, 3.72, 6.69], [-5.13, 1.07, 7.03], [-8.67, 5.01, 7.59], [-6.3, 2.48, 7.87], [-9.88, 3.68, 8.35], [-7.87, 1.36, 8.76], [-7.49, 4.0, 9.26], [-5.55, 1.72, 9.8], [-8.97, 2.86, 10.17], [-6.73, 0.26, 10.55], [-10.17, 4.31, 10.92], [-8.32, 1.36, 11.51], [-7.84, 3.86, 11.82], [-6.02, 0.89, 12.51], [-9.4, 5.0, 12.78], [-7.19, 2.41, 13.21], [-5.46, 3.48, 13.49], [-8.75, 1.3, 14.19], [-8.26, 3.94, 14.41], [-6.43, 1.76, 15.11], [-9.82, 2.83, 15.39], [-7.61, 0.24, 15.82], [-5.87, 4.34, 16.09], [-9.19, 1.37, 16.81], [-8.68, 3.86, 17.02], [-6.88, 0.88, 17.73], [-5.14, 4.99, 18.01], [-8.05, 2.4, 18.44], [-6.32, 3.47, 18.71], [-9.62, 1.28, 19.42], [-9.12, 3.93, 19.63], [-7.29, 1.75, 20.34], [-5.57, 2.82, 20.61], [-8.47, 0.23, 21.04], [-6.73, 4.33, 21.32], [-10.02, 1.37, 22.01], [-9.52, 3.85, 22.23], [-7.77, 0.85, 23.05], [-6.04, 4.89, 23.37], [-8.87, 2.48, 23.62], [-7.23, 3.39, 24.27], [-5.34, 1.06, 24.69], [-9.95, 4.0, 24.77], [-8.2, 1.68, 26.59], [-6.51, 2.81, 26.36], [-9.75, 0.21, 26.56], [-7.93, 4.29, 26.9], [-5.45, 1.04, 27.36], [-2.31, 3.72, 6.69], [-0.01, 1.07, 7.03], [-3.55, 5.01, 7.59], [-1.18, 2.48, 7.87], [-4.76, 3.68, 8.35], [-2.76, 1.36, 8.76], [-2.37, 4.0, 9.26], [-0.43, 1.72, 9.8], [-3.85, 2.86, 10.17], [-1.61, 0.26, 10.55], [-5.05, 4.31, 10.92], [-3.2, 1.36, 11.51], [-2.72, 3.86, 11.82], [-0.9, 0.89, 12.51], [-4.28, 5.0, 12.78], [-2.07, 2.41, 13.21], [-0.34, 3.48, 13.49], [-3.63, 1.3, 14.19], [-3.14, 3.94, 14.41], [-1.31, 1.76, 15.11], [-4.7, 2.83, 15.39], [-2.49, 0.24, 15.82], [-0.75, 4.34, 16.09], [-4.07, 1.37, 16.81], [-3.56, 3.86, 17.02], [-1.76, 0.88, 17.73], [-0.02, 4.99, 18.01], [-2.93, 2.4, 18.44], [-1.21, 3.47, 18.71], [-4.5, 1.28, 19.42], [-4.0, 3.93, 19.63], [-2.18, 1.75, 20.34], [-0.45, 2.82, 20.61], [-3.36, 0.23, 21.04], [-1.62, 4.33, 21.32], [-4.96, 1.32, 22.04], [-4.48, 3.81, 22.35], [-2.63, 0.83, 22.93], [-0.97, 4.87, 23.26], [-3.87, 2.26, 23.74], [-2.1, 3.35, 23.96], [-0.06, 1.14, 24.4], [-4.88, 3.65, 25.1], [-2.88, 1.43, 25.49], [-1.18, 2.42, 25.78], [-3.94, 5.06, 26.27], [-2.21, 3.95, 26.61], [-0.26, 0.86, 26.76], [-12.54, 3.72, 6.69], [-10.25, 1.07, 7.03], [-13.79, 5.01, 7.59], [-11.42, 2.48, 7.87], [-15.0, 3.68, 8.35], [-12.99, 1.36, 8.76], [-12.6, 4.0, 9.26], [-10.67, 1.72, 9.8], [-14.09, 2.86, 10.17], [-11.85, 0.26, 10.55], [-15.29, 4.31, 10.92], [-13.44, 1.36, 11.51], [-12.96, 3.86, 11.82], [-11.14, 0.89, 12.51], [-14.52, 5.0, 12.78], [-12.31, 2.41, 13.21], [-10.58, 3.48, 13.49], [-13.87, 1.3, 14.19], [-13.38, 3.94, 14.41], [-11.55, 1.76, 15.11], [-14.94, 2.83, 15.39], [-12.73, 0.24, 15.82], [-10.99, 4.34, 16.09], [-14.31, 1.37, 16.81], [-13.8, 3.86, 17.02], [-12.0, 0.88, 17.73], [-10.26, 4.99, 18.01], [-13.17, 2.4, 18.44], [-11.44, 3.47, 18.71], [-14.73, 1.28, 19.42], [-14.24, 3.93, 19.63], [-12.41, 1.75, 20.34], [-10.68, 2.82, 20.61], [-13.59, 0.23, 21.04], [-11.85, 4.33, 21.32], [-15.11, 1.38, 21.95], [-14.67, 3.9, 22.25], [-12.7, 1.08, 22.85], [-11.08, 5.07, 23.21], [-14.03, 2.41, 23.57], [-12.51, 3.85, 24.07], [-10.34, 1.39, 24.65], [-15.09, 3.73, 24.93], [-13.11, 1.74, 25.41], [-11.47, 2.9, 25.66], [-13.97, 0.01, 25.96], [-11.99, 4.63, 26.65], [-10.91, 2.01, 27.36], [-6.24, 3.33, 39.38], [-2.94, 0.74, 39.38], [-3.66, 3.33, 39.41], [-5.52, 0.73, 39.42], [-1.7, 3.33, 37.85], [-7.48, 0.73, 37.85], [-4.58, 4.63, 37.31], [-4.59, 2.03, 37.31], [-2.26, 0.73, 36.98], [-6.92, 3.33, 36.98], [-3.06, 3.33, 35.59], [-6.11, 0.73, 35.59], [-0.74, 4.63, 35.24], [-0.75, 2.03, 35.24], [-3.66, 0.74, 34.69], [-5.52, 3.32, 34.69], [-2.54, 3.35, 33.13], [-6.61, 0.71, 33.12], [-7.59, 3.28, 33.12], [-1.61, 0.75, 33.11], [-5.52, 3.39, 31.62], [-3.68, 0.79, 31.58], [-8.32, 4.55, 30.97], [-8.51, 1.95, 30.94], [-6.12, 0.88, 30.67], [-3.13, 3.36, 30.7], [-6.85, 3.19, 29.36], [-2.37, 0.99, 29.26], [-4.73, 4.71, 29.0], [-4.61, 2.12, 28.86], [-7.4, 0.54, 28.33], [-1.96, 3.64, 28.47], [-13.91, 3.33, 39.38], [-10.62, 0.74, 39.38], [-11.34, 3.33, 39.41], [-13.19, 0.73, 39.42], [-9.37, 3.33, 37.85], [-15.16, 0.73, 37.85], [-12.26, 4.63, 37.31], [-12.27, 2.03, 37.31], [-9.94, 0.73, 36.98], [-14.59, 3.33, 36.98], [-10.74, 3.33, 35.59], [-13.79, 0.73, 35.59], [-8.42, 4.63, 35.24], [-8.43, 2.03, 35.24], [-11.34, 0.74, 34.69], [-13.19, 3.32, 34.69], [-10.28, 3.3, 33.07], [-14.26, 0.77, 33.11], [-15.22, 3.39, 33.1], [-9.29, 0.7, 33.11], [-13.22, 3.34, 31.46], [-11.28, 0.77, 31.48], [-0.78, 4.71, 30.92], [-0.72, 2.12, 31.01], [-13.71, 0.73, 30.67], [-10.74, 3.42, 30.54], [-14.65, 3.44, 29.01], [-9.89, 0.33, 29.29], [-12.35, 4.67, 28.67], [-12.22, 2.03, 28.88], [-15.18, 0.92, 28.58], [-9.23, 3.05, 28.22]], "largest_force_eV_per_A": 0.069}, "notes_on_the_results": {"warnings": ["HfZrO₄'s bare levels, and so the dipole, are those of its partly filled plane, and may be far from a real surface's. So may the line-up, where the crystals hardly bond."]}, "run_times": ["structure search with the learned potential PET-MAD and D3 (208 atoms): 782 s on 16 vCPUs (AMD EPYC).", "r²SCAN+rVV10 potentials and edges of a bulk crystal in our DFT code (12 atoms): 6 s on 16 vCPUs (AMD EPYC).", "HSE06 band edges of a bulk crystal in our DFT code (12 atoms): 9 s on 16 vCPUs (AMD EPYC).", "r²SCAN+rVV10 relaxation of a slab in our DFT code, 7 runs (64 to 208 atoms): 57 to 1,984 s each on 16 vCPUs (AMD EPYC, Intel Xeon).", "r²SCAN+rVV10 single point of a slab in our DFT code, 7 runs (64 to 208 atoms): 34 to 679 s each on 16 vCPUs (Intel Xeon)."]}